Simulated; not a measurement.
{"series": "Pairs of an interstitial H with a defect on a site of Al in wurtzite AlN, at the charge 0", "what_changes": "the partner", "about": "These values are gathered from the members' own records, and the series may have further members that aren't given here. A pair of members is compared in the methods that have both. The methods disagree on it if two put it in opposite orders, each by more than any stated margin, and it's otherwise too close to tell if one is within that margin. Signs are counted likewise. A percentage is null where the mean size is within the margin. Agreement between methods doesn't show that they're right.", "quantities": [{"quantity": "the relaxation volume, in Å³", "methods_and_checks": ["Plane-wave PAW DFT, from supercells' stresses, with each method on its own lattice. Against measurements, and as a share of their mean size, HSE06 missed the volumes of 12 dopants in Si, Ge, GaAs and diamond by 20% on average, the pressure shifts of 16 levels in Si, Ge, GaAs and InP by 19%, and the traceless dipoles of 6 defects in Si and diamond by 26%, with every clear sign right. Most of those levels' shifts are largely the band's own. No other host was checked, and so no oxide or nitride."], "members": [{"member": "Be on a site of Al", "HSE06": 0.0, "DD-r²SCAN": 0.1, "r²SCAN": 0.1}, {"member": "Ca on a site of Al", "HSE06": 13.7, "DD-r²SCAN": 13.7, "r²SCAN": 13.8}, {"member": "Ge on a site of Al", "HSE06": 3.8, "DD-r²SCAN": 3.6, "r²SCAN": 4.0}, {"member": "Hf on a site of Al", "HSE06": 10.9, "DD-r²SCAN": 10.9, "r²SCAN": 10.9}, {"member": "Li on a site of Al", "HSE06": 5.9, "DD-r²SCAN": 5.8, "r²SCAN": 5.7}, {"member": "Mg on a site of Al", "HSE06": 6.7, "DD-r²SCAN": 6.6, "r²SCAN": 6.8, "HSEsol": 6.5}, {"member": "Ti on a site of Al", "HSE06": 5.5, "DD-r²SCAN": 5.6, "r²SCAN": 5.7}, {"member": "Zn on a site of Al", "HSE06": 8.3, "DD-r²SCAN": 8.1, "r²SCAN": 8.1, "HSEsol": 7.9}, {"member": "Zr on a site of Al", "HSE06": 11.3, "DD-r²SCAN": 11.5, "r²SCAN": 11.6}, {"member": "a vacancy of Al", "HSE06": 3.8, "DD-r²SCAN": 3.9, "r²SCAN": 3.3}], "agreement": {"margin": 0.7, "all methods": {"on_each_member's_sign": {"agree": 9, "disagree": 0, "too_close_to_tell": 1}, "on_each_pair's_order": {"agree": 42, "disagree": 0, "too_close_to_tell": 3}}, "DD-r²SCAN against HSE06": {"on_each_member's_sign": {"agree": 9, "disagree": 0, "too_close_to_tell": 1}, "on_each_pair's_order": {"agree": 42, "disagree": 0, "too_close_to_tell": 3}, "mean_difference": -0.01, "mean_absolute_difference_as_percent_of_the_mean_size": 1.6, "mean_absolute_difference_in_changes_between_members_as_percent_of_their_mean_size": 3.3}, "r²SCAN against HSE06": {"on_each_member's_sign": {"agree": 9, "disagree": 0, "too_close_to_tell": 1}, "on_each_pair's_order": {"agree": 42, "disagree": 0, "too_close_to_tell": 3}, "mean_difference": 0.01, "mean_absolute_difference_as_percent_of_the_mean_size": 2.7, "mean_absolute_difference_in_changes_between_members_as_percent_of_their_mean_size": 5.6}, "HSEsol against HSE06": {"on_each_member's_sign": {"agree": 2, "disagree": 0}, "on_each_pair's_order": {"agree": 1, "disagree": 0}, "mean_difference": -0.3, "mean_absolute_difference_as_percent_of_the_mean_size": 4.0, "mean_absolute_difference_in_changes_between_members_as_percent_of_their_mean_size": 12.5}}}]}